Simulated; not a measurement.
{"material": "Fm-3m CaSe(100) on P3₁21 Te(10-10)", "family": "junctions of semiconductors and insulators", "design": {"substrate": "Te", "film": "CaSe", "fit": 1}, "method": "One abrupt interface between two stoichiometric slabs in vacuum, at 0 K, with the film strained to the substrate. Indices are on the axes of each space group's standard setting. Each crystal was relaxed beforehand in r²SCAN+rVV10 in VASP. The learned potential PET-MAD ranked its faces and endings, and with D3 chose the arrangement, and but for magnetic metals and some other magnets set the film's thinning and inner displacements and each slab's far face, which DFT holds as they are. r²SCAN+rVV10 in our DFT code (PAW, 480 eV, dipole correction) relaxed up to 6 Å on each side of the interface, and the same atoms of each slab alone, for up to three pairs of endings. The values are those of the pair with the highest work of separation less the cost of its two cuts, which is the potential's less what the bare slabs gain in DFT. Band edges are those of the unstrained bulk crystals in HSE06, plus any spin–orbit shift from r²SCAN in VASP, lined up by the atoms' potentials in each slab's middle, and followed to the interface along any field there.", "check_against_measurements": {"summary": "The valence offsets were compared with published measurements on 103 pairs, whatever face was measured, and the conduction offsets on 40, many of them derived from measured gaps. They were 0.91 and 0.93 eV off (root mean square). Half of the valence offsets were within 0.38 eV, but 19 missed by over 1 eV, and the worst by 3.9 eV. Sorted afterwards, those with a face that is said to be made neutral by a partly filled plane, or with a warning of a field, did no better than predicting no change, and those with a gap of over 6 eV were about 1.2 eV off. The work and the dipole are unchecked. About a fifth of the library was added after this comparison: most of its magnets, ordered alloys and semimetals, every crystal of over 24 atoms, and those with Pr, Nd or a noble gas.", "properties": {"valence offset": {"bar": "missed, with a mean error in a change of 0.92 eV, against a bar of 0.35 and 1.76 for predicting no change", "least_change_taken_as_resolved": "0.95 eV"}, "conduction offset": {"bar": "missed, with a mean error in a change of 0.70 eV, against a bar of 0.35 and 1.42 for predicting no change", "least_change_taken_as_resolved": "0.95 eV"}}}, "known_limit": "Our DFT code often warns that a k-mesh, which is shifted off Γ, lacks the crystal's symmetry. For 107 bulk crystals with that warning, the HSE06 gaps were within 0.1 eV of VASP's. Its effect on the slabs is untested.", "warnings": ["Nothing tests how far the two crystals would react in time, or whether this interface could be grown. Other faces, endings or oxygen contents can give very different values."], "substrate": {"formula": "Te", "space_group": "P3_121", "lattice_lengths_A": [4.467, 4.467, 5.95], "face": "(10-10)", "cells_in_the_ending": 1, "outer_planes_before_relaxing": "Te, Te at 1.0 Å, Te at 2.1 Å", "hse06_gap_eV": 0.41, "r2scan_rvv10_gap_without_spin_orbit_coupling_eV": 0.34, "spin_orbit_coupling_included": true, "bare_ionisation_energy_eV": 4.7, "bare_electron_affinity_eV": 4.29}, "film": {"formula": "CaSe", "space_group": "Fm-3m", "lattice_lengths_A": [5.92, 5.92, 5.92], "face": "(100)", "cells_in_the_ending": 1, "outer_planes_before_relaxing": "CaSe, CaSe at 3.0 Å", "on_the_relaxed_bare_face": "each element's outermost atom lies at a depth of 0.0 Å for Se and 0.1 Å for Ca", "note": "The lattice lengths are the unstrained crystal's, and the bare levels the strained film's.", "hse06_gap_eV": 2.85, "r2scan_rvv10_gap_without_spin_orbit_coupling_eV": 2.46, "spin_orbit_coupling_included": true, "bare_ionisation_energy_eV": 5.04, "bare_electron_affinity_eV": 2.19}, "fit": "6 cells of CaSe(100) on 4 of Te(10-10), with [001] along [0001], in 106.3 Å² and 156 atoms; the film is strained by +0.6% and +0.5% in the plane and +0.0% along its normal", "values": {"valence_offset_eV": -0.69, "conduction_offset_eV": 1.75, "work_of_separation_J_per_m2": 0.32, "shortest_distance_across_A": 3.34, "interface_dipole_eV": -0.35, "alignment": "straddling (type I), with the lower conduction edge in Te and the higher valence edge in Te"}, "standard_errors": {}, "definitions": {"valence_offset_eV": "The film's valence edge less the substrate's.", "conduction_offset_eV": "The film's conduction edge less the substrate's.", "work_of_separation_J_per_m2": "The energy to part the interface into two relaxed slabs, with the film still strained.", "shortest_distance_across_A": "The shortest distance between an atom of the substrate and one of the film.", "interface_dipole_eV": "How far joining raises the film's levels against the substrate's, from where a common vacuum level puts them."}, "search": ["the learned potential PET-MAD, with D3's dispersion, relaxed 32 placings, and has a work of separation of 0.36 J/m² for this one", "Te ends, before relaxing and in one cell of its face, in Te, Te at 1.0 Å, Te at 2.1 Å", "CaSe ends, before relaxing and in one cell of its face, in CaSe, CaSe at 3.0 Å"], "other_endings": [], "bonding": "shortest distance across 3.34 Å (Ca–Te, the film's atom first); contacts within 1.17 times their covalent radii and 0.7 Å of both atoms' shortest: Ca–Te 4.7 per nm² at 3.34–3.60 Å", "structure": {"cell_A": [[0.0, 5.95, 0.0], [-17.866, 0.0, 0.0], [0.0, 0.0, 56.0]], "symbols": "Te Te Te Te Te Te Te Te Te Te Te Te Te Te Te Te Te Te Te Te Te Te Te Te Te Te Te Te Te Te Te Te Te Te Te Te Te Te Te Te Te Te Te Te Te Te Te Te Te Te Te Te Te Te Te Te Te Te Te Te Te Te Te Te Te Te Te Te Te Te Te Te Ca Se Ca Se Ca Se Ca Se Ca Se Ca Se Ca Se Ca Se Ca Se Ca Se Ca Se Ca Se Ca Se Ca Se Ca Se Ca Se Ca Se Ca Se Ca Se Ca Se Ca Se Ca Se Ca Se Ca Se Ca Se Ca Se Ca Se Ca Se Ca Se Ca Se Ca Se Ca Se Ca Se Ca Se Ca Se Ca Se Ca Se Ca Se Ca Se Ca Se Ca Se Ca Se", "substrate_atoms": 72, "positions_from_the_learned_potential_A": [[-10.65, 5.84, 6.9], [-12.33, 1.9, 7.81], [-10.58, 3.88, 8.92], [-12.83, 5.94, 10.82], [-10.12, 1.98, 11.83], [-12.81, 3.97, 12.86], [-10.57, 0.0, 14.67], [-12.35, 1.98, 15.7], [-10.57, 3.97, 16.72], [-12.81, 0.0, 18.54], [-10.12, 1.98, 19.57], [-12.81, 3.97, 20.59], [-10.57, 0.0, 22.41], [-12.35, 1.98, 23.43], [-10.57, 3.97, 24.43], [-12.77, 0.04, 26.48], [-10.26, 2.16, 27.54], [-13.31, 4.09, 28.52], [-6.18, 5.84, 6.9], [-7.86, 1.9, 7.81], [-6.12, 3.88, 8.92], [-8.36, 5.94, 10.82], [-5.65, 1.98, 11.83], [-8.34, 3.97, 12.86], [-6.11, 0.0, 14.67], [-7.88, 1.98, 15.7], [-6.11, 3.97, 16.72], [-8.34, 0.0, 18.54], [-5.65, 1.98, 19.57], [-8.34, 3.97, 20.59], [-6.11, 0.0, 22.41], [-7.88, 1.98, 23.43], [-6.2, 4.01, 24.48], [-8.44, 0.25, 26.47], [-5.65, 2.16, 27.64], [-8.5, 4.23, 28.47], [-1.72, 5.84, 6.9], [-3.4, 1.9, 7.81], [-1.65, 3.88, 8.92], [-3.89, 5.94, 10.82], [-1.18, 1.98, 11.83], [-3.87, 3.97, 12.86], [-1.64, 0.0, 14.67], [-3.42, 1.98, 15.7], [-1.64, 3.97, 16.72], [-3.87, 0.0, 18.54], [-1.18, 1.98, 19.57], [-3.87, 3.97, 20.59], [-1.64, 0.0, 22.41], [-3.42, 1.98, 23.43], [-1.71, 3.99, 24.46], [-4.04, 0.14, 26.39], [-1.23, 1.88, 27.3], [-3.69, 4.12, 28.33], [-15.12, 5.84, 6.9], [-16.8, 1.9, 7.81], [-15.05, 3.88, 8.92], [-17.29, 5.94, 10.82], [-14.58, 1.98, 11.83], [-17.27, 3.97, 12.86], [-15.04, 0.0, 14.67], [-16.82, 1.98, 15.7], [-15.04, 3.97, 16.72], [-17.27, 0.0, 18.54], [-14.58, 1.98, 19.57], [-17.27, 3.97, 20.59], [-15.04, 0.0, 22.41], [-16.82, 1.98, 23.43], [-15.0, 3.97, 24.45], [-17.33, 5.94, 26.17], [-14.75, 1.97, 27.3], [-17.26, 3.82, 28.13], [-14.92, 5.62, 48.99], [-14.92, 2.65, 49.1], [-14.92, 2.65, 46.14], [-14.92, 5.62, 46.1], [-14.93, 5.62, 43.17], [-14.93, 2.65, 43.17], [-14.93, 2.65, 40.21], [-14.93, 5.62, 40.21], [-14.93, 5.62, 37.25], [-14.93, 2.65, 37.25], [-14.92, 2.65, 34.27], [-14.92, 5.62, 34.29], [-14.92, 5.61, 31.32], [-14.92, 2.63, 31.34], [-3.01, 5.62, 48.99], [-3.01, 2.65, 49.1], [-3.01, 2.65, 46.14], [-3.01, 5.62, 46.1], [-3.01, 5.62, 43.17], [-3.01, 2.65, 43.17], [-3.01, 2.65, 40.21], [-3.01, 5.62, 40.21], [-3.01, 5.62, 37.25], [-3.01, 2.65, 37.25], [-3.02, 2.64, 34.27], [-3.02, 5.61, 34.31], [-3.04, 5.59, 31.38], [-3.01, 2.6, 31.34], [-0.03, 2.65, 48.99], [-0.03, 5.62, 49.1], [-0.03, 5.62, 46.14], [-0.04, 2.65, 46.1], [-0.04, 2.65, 43.17], [-0.04, 5.62, 43.17], [-0.04, 5.62, 40.21], [-0.04, 2.65, 40.21], [-0.04, 2.65, 37.25], [-0.04, 5.62, 37.25], [-0.03, 5.64, 34.27], [-0.04, 2.67, 34.31], [-0.04, 2.68, 31.36], [-0.05, 5.68, 31.37], [-8.97, 5.62, 48.99], [-8.97, 2.65, 49.1], [-8.97, 2.65, 46.14], [-8.97, 5.62, 46.1], [-8.97, 5.62, 43.17], [-8.97, 2.65, 43.17], [-8.97, 2.65, 40.21], [-8.97, 5.62, 40.21], [-8.97, 5.62, 37.25], [-8.97, 2.65, 37.25], [-8.96, 2.64, 34.29], [-8.98, 5.61, 34.33], [-8.98, 5.6, 31.4], [-8.95, 2.6, 31.39], [-5.99, 2.65, 48.99], [-5.99, 5.62, 49.1], [-5.99, 5.62, 46.14], [-5.99, 2.65, 46.1], [-5.99, 2.65, 43.17], [-5.99, 5.62, 43.17], [-5.99, 5.62, 40.21], [-5.99, 2.65, 40.21], [-5.99, 2.65, 37.25], [-5.99, 5.62, 37.25], [-6.0, 5.61, 34.26], [-5.98, 2.63, 34.29], [-5.98, 2.61, 31.3], [-6.02, 5.6, 31.36], [-11.94, 2.65, 48.99], [-11.95, 5.62, 49.1], [-11.94, 5.62, 46.14], [-11.95, 2.65, 46.1], [-11.95, 2.65, 43.17], [-11.95, 5.62, 43.17], [-11.95, 5.62, 40.21], [-11.95, 2.65, 40.21], [-11.95, 2.65, 37.25], [-11.95, 5.62, 37.25], [-11.95, 5.63, 34.27], [-11.94, 2.66, 34.3], [-11.91, 2.65, 31.35], [-11.93, 5.66, 31.35]], "relaxed_positions_A": [[-10.65, 5.84, 6.9], [-12.33, 1.9, 7.81], [-10.58, 3.88, 8.92], [-12.83, 5.94, 10.82], [-10.12, 1.98, 11.83], [-12.81, 3.97, 12.86], [-10.57, 0.0, 14.67], [-12.35, 1.98, 15.7], [-10.57, 3.97, 16.72], [-12.81, 0.0, 18.54], [-10.12, 1.98, 19.57], [-12.81, 3.97, 20.59], [-10.57, 0.0, 22.41], [-12.35, 1.98, 23.43], [-10.58, 3.98, 24.45], [-12.77, 0.03, 26.46], [-10.17, 2.09, 27.47], [-13.3, 4.1, 28.53], [-6.18, 5.84, 6.9], [-7.86, 1.9, 7.81], [-6.12, 3.88, 8.92], [-8.36, 5.94, 10.82], [-5.65, 1.98, 11.83], [-8.34, 3.97, 12.86], [-6.11, 0.0, 14.67], [-7.88, 1.98, 15.7], [-6.11, 3.97, 16.72], [-8.34, 0.0, 18.54], [-5.65, 1.98, 19.57], [-8.34, 3.97, 20.59], [-6.11, 0.0, 22.41], [-7.88, 1.98, 23.43], [-6.17, 4.0, 24.48], [-8.37, 0.16, 26.42], [-5.64, 2.08, 27.56], [-8.44, 4.14, 28.45], [-1.72, 5.84, 6.9], [-3.4, 1.9, 7.81], [-1.65, 3.88, 8.92], [-3.89, 5.94, 10.82], [-1.18, 1.98, 11.83], [-3.87, 3.97, 12.86], [-1.64, 0.0, 14.67], [-3.42, 1.98, 15.7], [-1.64, 3.97, 16.72], [-3.87, 0.0, 18.54], [-1.18, 1.98, 19.57], [-3.87, 3.97, 20.59], [-1.64, 0.0, 22.41], [-3.42, 1.98, 23.43], [-1.68, 3.97, 24.46], [-3.99, 0.07, 26.34], [-1.23, 1.88, 27.23], [-3.71, 4.05, 28.3], [-15.12, 5.84, 6.9], [-16.8, 1.9, 7.81], [-15.05, 3.88, 8.92], [-17.29, 5.94, 10.82], [-14.58, 1.98, 11.83], [-17.27, 3.97, 12.86], [-15.04, 0.0, 14.67], [-16.82, 1.98, 15.7], [-15.04, 3.97, 16.72], [-17.27, 0.0, 18.54], [-14.58, 1.98, 19.57], [-17.27, 3.97, 20.59], [-15.04, 0.0, 22.41], [-16.82, 1.98, 23.43], [-15.01, 3.96, 24.45], [-17.31, 5.91, 26.14], [-14.71, 1.97, 27.26], [-17.3, 3.85, 28.1], [-14.93, 5.61, 48.98], [-14.93, 2.64, 49.09], [-14.92, 2.64, 46.13], [-14.93, 5.61, 46.09], [-14.93, 5.61, 43.16], [-14.93, 2.64, 43.16], [-14.93, 2.64, 40.2], [-14.93, 5.61, 40.2], [-14.93, 5.61, 37.24], [-14.93, 2.64, 37.24], [-14.92, 2.64, 34.28], [-14.92, 5.62, 34.29], [-14.94, 5.61, 31.36], [-14.92, 2.63, 31.32], [-3.01, 5.61, 48.98], [-3.01, 2.64, 49.09], [-3.01, 2.64, 46.13], [-3.02, 5.61, 46.09], [-3.02, 5.61, 43.16], [-3.02, 2.64, 43.16], [-3.02, 2.64, 40.2], [-3.02, 5.61, 40.2], [-3.02, 5.61, 37.24], [-3.02, 2.64, 37.24], [-3.02, 2.63, 34.28], [-3.02, 5.6, 34.29], [-3.04, 5.58, 31.39], [-3.01, 2.59, 31.31], [-0.04, 2.64, 48.98], [-0.04, 5.61, 49.09], [-0.04, 5.61, 46.13], [-0.04, 2.64, 46.09], [-0.04, 2.64, 43.16], [-0.04, 5.61, 43.16], [-0.04, 5.61, 40.2], [-0.04, 2.64, 40.2], [-0.04, 2.64, 37.24], [-0.04, 5.61, 37.24], [-0.04, 5.63, 34.28], [-0.04, 2.65, 34.3], [-0.04, 2.66, 31.39], [-0.05, 5.66, 31.35], [-8.97, 5.61, 48.98], [-8.97, 2.64, 49.09], [-8.97, 2.64, 46.13], [-8.97, 5.61, 46.09], [-8.97, 5.61, 43.16], [-8.97, 2.64, 43.16], [-8.97, 2.64, 40.2], [-8.97, 5.61, 40.2], [-8.97, 5.61, 37.24], [-8.97, 2.64, 37.24], [-8.96, 2.63, 34.3], [-8.98, 5.6, 34.31], [-8.98, 5.59, 31.41], [-8.96, 2.58, 31.37], [-5.99, 2.64, 48.98], [-5.99, 5.61, 49.09], [-5.99, 5.61, 46.13], [-5.99, 2.64, 46.09], [-6.0, 2.64, 43.16], [-6.0, 5.61, 43.16], [-6.0, 5.61, 40.2], [-6.0, 2.64, 40.2], [-6.0, 2.64, 37.24], [-6.0, 5.61, 37.24], [-6.0, 5.6, 34.27], [-5.99, 2.62, 34.29], [-5.99, 2.59, 31.36], [-6.02, 5.58, 31.33], [-11.95, 2.64, 48.98], [-11.95, 5.61, 49.09], [-11.95, 5.61, 46.13], [-11.95, 2.64, 46.09], [-11.95, 2.64, 43.16], [-11.95, 5.61, 43.16], [-11.95, 5.61, 40.2], [-11.95, 2.64, 40.2], [-11.95, 2.64, 37.24], [-11.95, 5.61, 37.24], [-11.96, 5.61, 34.28], [-11.95, 2.64, 34.29], [-11.92, 2.63, 31.39], [-11.94, 5.63, 31.32]], "largest_force_eV_per_A": 0.037}, "run_times": ["structure search with the learned potential PET-MAD and D3 (156 atoms): 159 s on 16 vCPUs (AMD EPYC).", "r²SCAN+rVV10 potentials and edges of a bulk crystal in our DFT code, 2 runs (2 to 3 atoms): 4 to 9 s each on 16 vCPUs (AMD EPYC).", "HSE06 band edges of a bulk crystal in our DFT code, 2 runs (2 to 3 atoms): 5 to 7 s each on 16 vCPUs (AMD EPYC).", "r²SCAN+rVV10 relaxation of a slab in our DFT code, 3 runs (72 to 156 atoms): 94 to 1,206 s each on 16 vCPUs (AMD EPYC).", "r²SCAN+rVV10 single point of a slab in our DFT code, 3 runs (72 to 156 atoms): 64 to 841 s each on 16 vCPUs (AMD EPYC, Intel Xeon)."]}